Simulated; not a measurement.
{"step": "CH3CH* → CH2CH* + H*", "face": "δ-Ni₂Si(100)", "method": "r²SCAN+rVV10 single points in two plane-wave PAW programs, our DFT code and VASP 6.6.1 (at 600 eV, mostly on its GW or hard potentials, with real-space projectors and from a rough start in RPBE), on a saddle and the minima on its two sides, as rev-vdW-DF2 made them from a learned potential's path. They share the slab of 72 atoms, the k-mesh and the smearing. Both values are without spin, so that they can be compared. rev-vdW-DF2 found no moment at the saddle, though r²SCAN may have a lower, magnetic state. The minima needn't be the lowest states of the reactants and products, and a star marks what is adsorbed. This tests the programs, and says nothing of the functional's own error.", "bonded": {"before": "C to 1 Ni and 1 Si; C to 1 Ni; H to 1 Ni", "top": "C to 1 Ni and 1 Si; C to 1 Ni; H to 1 Ni", "after": "C to 1 Ni and 1 Si; C to 1 Ni; H to 2 Ni"}, "top_above_the_minimum_before_it_eV": {"our DFT code": 0.241, "VASP": 0.239, "difference": "0.002 eV, 0.8% of their mean size"}, "top_above_the_minimum_after_it_eV": {"our DFT code": 0.466, "VASP": 0.465, "difference": "0.001 eV, 0.2% of their mean size"}, "run_times": ["r²SCAN+rVV10 single point on a slab in our DFT code, with a search for lower electronic states, 3 runs (78 atoms): 134 to 181 s each on 16 vCPUs (AMD EPYC, Intel Xeon)."]}